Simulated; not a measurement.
{"material": "P4/mmm CuAu(110) on R-3m SrZrN₂(10-14)", "family": "metals on semiconductors and insulators", "design": {"substrate": "SrZrN2", "film": "CuAu", "fit": 1}, "method": "One abrupt interface between two stoichiometric slabs in vacuum, at 0 K, with the film strained to the substrate. Each crystal was relaxed beforehand in r²SCAN+rVV10 in VASP. The learned potential PET-MAD ranked its faces and endings, and with D3 chose the arrangement, and but for a ferromagnet set the film's thinning and inner displacements and each slab's far face, which DFT holds as they are. r²SCAN+rVV10 in our DFT code (PAW, 480 eV, dipole correction) relaxed up to 6 Å on each side of the interface, and the same atoms of each slab alone, for up to three pairs of endings. The values are those of the pair with the highest work of separation less what its two cuts cost in the potential. Band edges are those of the unstrained bulk crystals in HSE06, plus any spin–orbit shift from r²SCAN in VASP, lined up by the atoms' potentials in each slab's middle, and followed to the interface along any field there.", "check_against_measurements": {"summary": "The barriers were compared with published measurements on 249 pairs, whatever face was measured and with a pair's two barriers related by its measured gap, and were 0.45 eV off for electrons and 0.53 for holes (root mean square), with the largest misses on wide gaps. Their differences between two substrates under one metal beat predicting none, though for electrons only narrowly without the gaps of over 5 eV, but those between two metals on one substrate didn't: they were 0.44 eV off against 0.38, though 70% of those measured at 0.2 eV or more had the right sign. The works were compared with those of 62 pairs, mostly from liquid drops on ceramics or glass and then raised by 28% (the median by which the solid metals' calculated surface energies exceed their liquids' measured surface tensions), and were 0.76 J/m² too high on average, most of all on nitrides, SiC and diamond, and their differences were worse than predicting none (1.04 against 0.54 J/m²). The dipole is unchecked. Where two metals' barriers were calculated to differ by 0.65 eV or more, the measured difference was typically a third of that, so a ranking of metals is the calculation's, and may not hold in real contacts. The 25 electron barriers that were calculated at 0.6 eV or less, with 1.5 eV or more for holes, were 0.5 eV too low on average. About a fifth of the library was added after this comparison: most of its magnets, ordered alloys and semimetals, every crystal of over 24 atoms, and those with Pr, Nd or a noble gas. Eleven electron barriers with those metals, seven of them Cr's, were then 0.77 eV off, or 0.43 without Cr on BN, which was 2.2 eV too low. Three more were stopped unfinished.", "properties": {"electron barrier": {"bar": "missed, with an error in a change of substrate of 0.63 eV, against a bar of 0.40 and 1.31 for predicting no change", "least_change_taken_as_resolved": "0.65 eV"}, "hole barrier": {"bar": "missed, with an error in a change of substrate of 0.80 eV, against a bar of 0.40 and 1.71 for predicting no change", "least_change_taken_as_resolved": "0.8 eV"}}, "failed": {"a barrier's change between two metals on one substrate": "an error of 0.44 eV, against a bar of 0.40 and 0.38 for predicting no change", "work of separation": "an error in a change of 1.04 J/m², against a bar of 0.45 and 0.54 for predicting no change"}}, "warnings": ["Nothing tests whether the two crystals would react, or whether this interface could be grown. Other faces, endings or oxygen contents can give very different values."], "caution": "Some of these results are doubtful; see the notes after them.", "substrate": {"formula": "SrZrN2", "space_group": "R-3m", "face": "(10-14)", "cells_in_the_ending": 1, "outer_planes_before_relaxing": "SrZrN, N at 0.3 Å, SrZrN at 2.5 Å, N at 2.8 Å", "hse06_gap_eV": 1.15, "spin_orbit_coupling_included": true, "bare_ionisation_energy_eV": 3.49, "bare_electron_affinity_eV": 2.35}, "film": {"formula": "CuAu", "space_group": "P4/mmm", "face": "(110)", "cells_in_the_ending": 1, "outer_planes_before_relaxing": "CuAu, CuAu at 2.0 Å", "bare_work_function_eV": 4.91}, "fit": "5 cells of CuAu(110) on 3 of SrZrN₂(10-14), with [001] along [1-210], in 71.5 Å² and 180 atoms; the film is strained by +3.6% and −1.7% in the plane and −0.4% along its normal", "values": {"electron_barrier_eV": 0.08, "hole_barrier_eV": 1.06, "work_of_separation_J_per_m2": 1.41, "shortest_distance_across_A": 1.91, "interface_dipole_eV": 2.48}, "standard_errors": {"electron_barrier_eV": 0.2, "hole_barrier_eV": 0.2}, "definitions": {"electron_barrier_eV": "The substrate's conduction edge less the Fermi level.", "hole_barrier_eV": "The Fermi level less the substrate's valence edge.", "work_of_separation_J_per_m2": "The energy to part the interface into two relaxed slabs, with the film still strained.", "shortest_distance_across_A": "The shortest distance between an atom of the substrate and one of the film.", "interface_dipole_eV": "How far joining raises the film's levels against the substrate's, from where a common vacuum level puts them.", "standard_errors": "Rough allowances for tied endings, a field in a slab or charge in r²SCAN's bands. They aren't statistical, and leave out the method's own error."}, "search": ["the learned potential PET-MAD, with D3's dispersion, relaxed 32 placings, and has a work of separation of 1.46 J/m² for this one", "SrZrN₂ ends, before relaxing and in one cell of its face, in SrZrN, N at 0.3 Å, SrZrN at 2.5 Å, N at 2.8 Å", "CuAu ends, before relaxing and in one cell of its face, in CuAu, CuAu at 2.0 Å"], "other_endings": [], "bonding": "shortest distance across 1.91 Å (Cu–N, the film's atom first); contacts within 1.17 times their covalent radii and 0.7 Å of both atoms' shortest: Cu–N 1.4 per nm² at 1.91 Å, Au–N 2.8 per nm² at 2.33–2.35 Å, Cu–Sr 4.2 per nm² at 2.86–3.44 Å, Cu–Zr 2.8 per nm² at 3.07–3.23 Å, Au–Sr 5.6 per nm² at 3.16–3.31 Å, Au–Zr 2.8 per nm² at 3.38–3.39 Å", "structure": {"cell_A": [[3.37, 0.0, 0.0], [0.0, 21.228, 0.0], [0.0, 0.0, 50.4]], "symbols": "N Sr Zr N N Sr Zr N N Sr Zr N N Sr Zr N N Sr Zr N N Sr Zr N N Sr Zr N N Sr Zr N N Sr Zr N N Sr Zr N N Sr Zr N N Sr Zr N N Sr Zr N N Sr Zr N N Sr Zr N N Sr Zr N N Sr Zr N N Sr Zr N N Sr Zr N N Sr Zr N N Sr Zr N N Sr Zr N N Sr Zr N N Sr Zr N N Sr Zr N N Sr Zr N N Sr Zr N N Sr Zr N N Sr Zr N N Sr Zr N Cu Au Cu Au Cu Au Cu Au Cu Au Cu Au Cu Au Cu Au Cu Au Cu Au Cu Au Cu Au Cu Au Cu Au Cu Au Cu Au Cu Au Cu Au Cu Au Cu Au Cu Au Cu Au Cu Au Cu Au Cu Au Cu Au Cu Au Cu Au Cu Au Cu Au", "substrate_atoms": 120, "positions_from_the_learned_potential_A": [[3.36, 1.75, 7.88], [1.68, 6.74, 7.66], [1.69, 3.19, 8.09], [3.36, 4.77, 8.1], [1.68, 3.31, 10.17], [0.0, 1.27, 10.33], [3.37, 4.92, 10.29], [1.68, 6.38, 10.45], [3.37, 4.93, 12.58], [1.68, 2.92, 12.74], [1.68, 6.46, 12.74], [3.37, 0.91, 12.91], [1.68, 6.54, 15.02], [3.37, 4.52, 15.18], [3.37, 0.99, 15.18], [1.68, 2.51, 15.34], [3.37, 1.07, 17.46], [1.68, 6.13, 17.62], [1.68, 2.59, 17.62], [3.37, 4.11, 17.78], [1.68, 2.67, 19.9], [3.37, 0.66, 20.06], [3.37, 4.2, 20.06], [1.68, 5.72, 20.22], [3.37, 4.28, 22.33], [1.68, 2.26, 22.49], [1.68, 5.8, 22.49], [3.37, 0.25, 22.66], [1.68, 5.88, 24.77], [3.37, 3.87, 24.93], [3.37, 0.33, 24.93], [1.68, 1.85, 25.09], [0.0, 0.41, 27.19], [1.69, 5.52, 27.41], [1.68, 1.89, 27.36], [0.01, 3.47, 27.52], [1.68, 2.03, 29.51], [0.0, 0.07, 30.02], [0.01, 3.5, 29.65], [1.68, 5.01, 29.86], [3.36, 8.83, 7.88], [1.68, 13.81, 7.66], [1.69, 10.27, 8.09], [3.36, 11.84, 8.1], [1.68, 10.39, 10.17], [0.0, 8.35, 10.33], [3.37, 12.0, 10.29], [1.68, 13.45, 10.45], [3.37, 12.01, 12.58], [1.68, 10.0, 12.74], [1.68, 13.53, 12.74], [3.37, 7.98, 12.91], [1.68, 13.61, 15.02], [3.37, 11.6, 15.18], [3.37, 8.06, 15.18], [1.68, 9.59, 15.34], [3.37, 8.14, 17.46], [1.68, 13.2, 17.62], [1.68, 9.67, 17.62], [3.37, 11.19, 17.78], [1.68, 9.75, 19.9], [3.37, 7.73, 20.06], [3.37, 11.27, 20.06], [1.68, 12.8, 20.22], [3.37, 11.35, 22.33], [1.68, 9.34, 22.49], [1.68, 12.88, 22.49], [3.37, 7.32, 22.66], [1.68, 12.96, 24.77], [3.37, 10.94, 24.93], [3.37, 7.4, 24.93], [1.68, 8.93, 25.09], [0.0, 7.47, 27.19], [1.69, 12.58, 27.4], [1.68, 8.96, 27.37], [0.0, 10.55, 27.5], [1.69, 9.11, 29.51], [0.01, 7.17, 30.08], [3.37, 10.59, 29.65], [1.69, 12.08, 29.83], [3.36, 15.9, 7.88], [1.68, 20.89, 7.66], [1.69, 17.34, 8.09], [3.36, 18.92, 8.1], [1.68, 17.46, 10.17], [0.0, 15.43, 10.33], [3.37, 19.07, 10.29], [1.68, 20.53, 10.45], [3.37, 19.09, 12.58], [1.68, 17.07, 12.74], [1.68, 20.61, 12.74], [3.37, 15.06, 12.91], [1.68, 20.69, 15.02], [3.37, 18.68, 15.18], [3.37, 15.14, 15.18], [1.68, 16.66, 15.34], [3.37, 15.22, 17.46], [1.68, 20.28, 17.62], [1.68, 16.74, 17.62], [3.37, 18.27, 17.78], [1.68, 16.82, 19.9], [3.37, 14.81, 20.06], [3.37, 18.35, 20.06], [1.68, 19.87, 20.22], [3.37, 18.43, 22.33], [1.68, 16.41, 22.49], [1.68, 19.95, 22.49], [3.37, 14.4, 22.66], [1.68, 20.03, 24.77], [3.37, 18.02, 24.93], [3.37, 14.48, 24.93], [1.68, 16.0, 25.09], [3.37, 14.56, 27.2], [1.68, 19.66, 27.39], [1.69, 16.04, 27.38], [3.36, 17.63, 27.52], [1.69, 16.2, 29.53], [0.01, 14.2, 30.06], [3.36, 17.69, 29.67], [1.69, 19.2, 29.84], [0.02, 15.59, 42.67], [1.7, 17.71, 42.74], [0.02, 17.72, 40.73], [1.7, 15.6, 40.67], [0.02, 15.59, 38.65], [1.7, 17.72, 38.66], [0.02, 17.71, 36.65], [1.7, 15.6, 36.64], [0.02, 15.57, 34.6], [1.7, 17.7, 34.66], [0.02, 17.55, 32.69], [1.7, 15.57, 32.54], [0.02, 11.35, 42.67], [1.7, 13.47, 42.74], [0.02, 13.47, 40.73], [1.7, 11.35, 40.67], [0.02, 11.35, 38.65], [1.7, 13.47, 38.66], [0.02, 13.46, 36.7], [1.7, 11.32, 36.61], [0.01, 11.39, 34.35], [1.7, 13.43, 34.74], [0.02, 13.55, 32.86], [1.69, 11.59, 32.16], [0.02, 7.1, 42.67], [1.7, 9.22, 42.74], [0.02, 9.23, 40.73], [1.7, 7.1, 40.67], [0.02, 7.1, 38.65], [1.7, 9.23, 38.66], [0.02, 9.18, 36.64], [1.7, 7.06, 36.64], [0.02, 7.02, 34.68], [1.7, 9.33, 34.65], [0.01, 9.48, 32.63], [1.7, 7.36, 32.74], [0.02, 2.86, 42.67], [1.7, 4.98, 42.74], [0.02, 4.98, 40.73], [1.7, 2.86, 40.67], [0.02, 2.86, 38.65], [1.7, 4.98, 38.66], [0.02, 4.98, 36.49], [1.7, 2.92, 36.56], [0.02, 2.81, 34.45], [1.7, 4.9, 34.31], [1.69, 4.96, 31.76], [1.71, 2.43, 32.41], [0.02, 19.84, 42.67], [1.7, 0.73, 42.74], [0.02, 0.74, 40.73], [1.7, 19.84, 40.67], [0.02, 19.84, 38.65], [1.7, 0.73, 38.66], [0.02, 0.77, 36.69], [1.7, 19.83, 36.61], [0.02, 19.75, 34.44], [1.7, 0.68, 34.73], [0.02, 0.41, 32.85], [1.7, 19.55, 32.26]], "relaxed_positions_A": [[3.36, 1.75, 7.88], [1.68, 6.74, 7.66], [1.69, 3.19, 8.09], [3.36, 4.77, 8.1], [1.68, 3.31, 10.17], [0.0, 1.27, 10.33], [3.37, 4.92, 10.29], [1.68, 6.38, 10.45], [3.37, 4.93, 12.58], [1.68, 2.92, 12.74], [1.68, 6.46, 12.74], [3.37, 0.91, 12.91], [1.68, 6.54, 15.02], [3.37, 4.52, 15.18], [3.37, 0.99, 15.18], [1.68, 2.51, 15.34], [3.37, 1.07, 17.46], [1.68, 6.13, 17.62], [1.68, 2.59, 17.62], [3.37, 4.11, 17.78], [1.68, 2.67, 19.9], [3.37, 0.66, 20.06], [3.37, 4.2, 20.06], [1.68, 5.72, 20.22], [3.37, 4.28, 22.33], [1.68, 2.26, 22.49], [1.68, 5.8, 22.49], [3.37, 0.25, 22.66], [1.68, 5.88, 24.77], [3.37, 3.87, 24.93], [3.37, 0.33, 24.93], [1.68, 1.85, 25.09], [0.0, 0.42, 27.21], [1.69, 5.53, 27.41], [1.68, 1.88, 27.35], [0.0, 3.48, 27.54], [1.69, 2.02, 29.53], [0.0, 0.07, 30.02], [0.0, 3.5, 29.64], [1.69, 5.0, 29.88], [3.36, 8.83, 7.88], [1.68, 13.81, 7.66], [1.69, 10.27, 8.09], [3.36, 11.84, 8.1], [1.68, 10.39, 10.17], [0.0, 8.35, 10.33], [3.37, 12.0, 10.29], [1.68, 13.45, 10.45], [3.37, 12.01, 12.58], [1.68, 10.0, 12.74], [1.68, 13.53, 12.74], [3.37, 7.98, 12.91], [1.68, 13.61, 15.02], [3.37, 11.6, 15.18], [3.37, 8.06, 15.18], [1.68, 9.59, 15.34], [3.37, 8.14, 17.46], [1.68, 13.2, 17.62], [1.68, 9.67, 17.62], [3.37, 11.19, 17.78], [1.68, 9.75, 19.9], [3.37, 7.73, 20.06], [3.37, 11.27, 20.06], [1.68, 12.8, 20.22], [3.37, 11.35, 22.33], [1.68, 9.34, 22.49], [1.68, 12.88, 22.49], [3.37, 7.32, 22.66], [1.68, 12.96, 24.77], [3.37, 10.94, 24.93], [3.37, 7.4, 24.93], [1.68, 8.93, 25.09], [0.0, 7.49, 27.2], [1.69, 12.59, 27.4], [1.69, 8.95, 27.36], [0.0, 10.57, 27.52], [1.69, 9.11, 29.51], [0.0, 7.17, 30.08], [3.37, 10.58, 29.62], [1.69, 12.08, 29.85], [3.36, 15.9, 7.88], [1.68, 20.89, 7.66], [1.69, 17.34, 8.09], [3.36, 18.92, 8.1], [1.68, 17.46, 10.17], [0.0, 15.43, 10.33], [3.37, 19.07, 10.29], [1.68, 20.53, 10.45], [3.37, 19.09, 12.58], [1.68, 17.07, 12.74], [1.68, 20.61, 12.74], [3.37, 15.06, 12.91], [1.68, 20.69, 15.02], [3.37, 18.68, 15.18], [3.37, 15.14, 15.18], [1.68, 16.66, 15.34], [3.37, 15.22, 17.46], [1.68, 20.28, 17.62], [1.68, 16.74, 17.62], [3.37, 18.27, 17.78], [1.68, 16.82, 19.9], [3.37, 14.81, 20.06], [3.37, 18.35, 20.06], [1.68, 19.87, 20.22], [3.37, 18.43, 22.33], [1.68, 16.41, 22.49], [1.68, 19.95, 22.49], [3.37, 14.4, 22.66], [1.68, 20.03, 24.77], [3.37, 18.02, 24.93], [3.37, 14.48, 24.93], [1.68, 16.0, 25.09], [3.37, 14.58, 27.22], [1.68, 19.66, 27.4], [1.69, 16.03, 27.38], [3.37, 17.65, 27.55], [1.69, 16.2, 29.53], [0.0, 14.22, 30.04], [3.36, 17.67, 29.65], [1.69, 19.2, 29.88], [0.01, 15.6, 42.68], [1.7, 17.72, 42.75], [0.01, 17.72, 40.73], [1.7, 15.6, 40.67], [0.01, 15.6, 38.66], [1.7, 17.72, 38.66], [0.01, 17.73, 36.67], [1.7, 15.6, 36.63], [0.01, 15.57, 34.59], [1.7, 17.71, 34.67], [0.01, 17.54, 32.72], [1.7, 15.57, 32.54], [0.01, 11.35, 42.68], [1.7, 13.47, 42.75], [0.01, 13.47, 40.73], [1.7, 11.35, 40.67], [0.01, 11.35, 38.66], [1.7, 13.47, 38.66], [0.01, 13.46, 36.71], [1.7, 11.32, 36.61], [0.01, 11.38, 34.32], [1.7, 13.42, 34.75], [0.01, 13.55, 32.87], [1.7, 11.6, 32.13], [0.01, 7.1, 42.68], [1.7, 9.23, 42.75], [0.01, 9.23, 40.73], [1.7, 7.11, 40.67], [0.01, 7.1, 38.66], [1.7, 9.23, 38.66], [0.01, 9.17, 36.65], [1.7, 7.06, 36.64], [0.01, 7.04, 34.69], [1.7, 9.33, 34.66], [0.01, 9.47, 32.65], [1.7, 7.35, 32.75], [0.01, 2.86, 42.68], [1.7, 4.98, 42.75], [0.01, 4.98, 40.73], [1.7, 2.86, 40.67], [0.01, 2.86, 38.66], [1.7, 4.98, 38.66], [0.01, 4.98, 36.49], [1.7, 2.93, 36.55], [0.01, 2.82, 34.4], [1.7, 4.9, 34.34], [1.69, 4.94, 31.79], [1.7, 2.39, 32.36], [0.01, 19.84, 42.68], [1.7, 0.73, 42.75], [0.01, 0.74, 40.73], [1.7, 19.84, 40.67], [0.01, 19.84, 38.66], [1.7, 0.74, 38.66], [0.01, 0.79, 36.69], [1.7, 19.84, 36.6], [0.01, 19.73, 34.41], [1.7, 0.68, 34.73], [0.01, 0.39, 32.85], [1.7, 19.51, 32.2]], "largest_force_eV_per_A": 0.077}, "notes_on_the_results": {"known_limit": "Against measurements of liquid metals on crystals with a gap, this method's works of separation did worse than predicting no change. They are those of ideal, clean faces, and can be many times the measured ones, above all on diamond, SiC and nitrides. Our DFT code often warns that a k-mesh, which is shifted off Γ, lacks the crystal's symmetry. For 107 bulk crystals with that warning, the HSE06 gaps were within 0.1 eV of VASP's. Its effect on the slabs is untested. ", "warnings": ["The Fermi level has reached r²SCAN's own conduction band, whose carriers hold it back, so the barriers are less sure. The edges are read just behind the relaxed atoms.", "The interface has rearranged, moving an atom of Cu in CuAu by 1.8 Å. The work includes that, and another search could end elsewhere."]}, "run_times": ["structure search with the learned potential PET-MAD and D3 (180 atoms): 288 s on 16 vCPUs (AMD EPYC).", "r²SCAN+rVV10 potentials and edges of a bulk crystal in our DFT code (4 atoms): 5 s on 16 vCPUs (AMD EPYC).", "HSE06 band edges of a bulk crystal in our DFT code (4 atoms): 13 s on 16 vCPUs (AMD EPYC).", "r²SCAN+rVV10 relaxation of a slab in our DFT code, 3 runs (60 to 180 atoms): 90 to 1,808 s each on 16 vCPUs (AMD EPYC).", "r²SCAN+rVV10 single point of a slab in our DFT code (180 atoms): 400 s on 60 vCPUs (AMD EPYC).", "r²SCAN+rVV10 single point of a slab in our DFT code, 2 runs (60 to 120 atoms): 71 to 161 s each on 16 vCPUs (AMD EPYC)."]}